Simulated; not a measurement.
{"subject": "Segregation of F to the Σ11 (113)[1-10] symmetric tilt boundary of Rh (fcc)", "series": ["Guests at the Σ11 (113)[1-10] symmetric tilt boundary of Rh (fcc), in which the guest changes", "F at the grain boundaries of Rh (fcc), in which the boundary changes", "F at the Σ11 (113)[1-10] symmetric tilt boundary of fcc metals, in which the host changes"], "method": "Plane-wave PAW r²SCAN, at a cutoff of 570 eV, with no spin–orbit coupling, zero-point energy or entropy. The periodic cell has 168 sites and one guest for every 0.84 nm² of the boundary, 8.9 Å from its images. Its size is fixed, and its second boundary, whose atoms are held, is 13.9 Å away. The learned potential PET-MAD proposed forms at the boundary from 46 starts. r²SCAN relaxed 6 of those forms, mostly the likeliest to be lowest. The perfect crystal, in a cell of 108 sites, was searched likewise. The starts had the guest both on sites and in holes, and an atom that it replaces goes to the perfect crystal. A guest beside a vacancy wasn't tried, and a large one may lie lower there. Relaxations ran to 0.015 eV/Å, looser than the program's default, on 5 k-points with a Gaussian smearing of 0.25 eV. Each energy is a single point on 24 k-points, at a smearing of 0.15 eV, with a search for lower electronic states, extrapolated to no smearing. In those the program solves a few k-points and interpolates to the rest, which isn't its default, and the search's trials take a coarser mesh. The other cells' meshes are about as dense. The other methods are such single points on r²SCAN's lowest structures, scaled to their own volume of Rh: PBEsol (510 eV, lengths × 0.9943) and RPBE (510 eV, lengths × 1.0142). Neighbours are an element's atoms up to 1.25 times as far as its nearest. A segregation energy is a form's energy less that of the guest's lowest form in the perfect crystal, so a negative one means that the boundary binds it. Whether the guest would dissolve or precipitate isn't tested.", "known_errors": "In our tests on 14 cases in metals, twice the area moved the lowest segregation energy by 0.04 eV on average (6% of the mean size, and at most 0.20 eV), and the change in the work of separation by 0.05 eV on average (5% of the mean size, and at most 0.39 eV). Harder searches on other potentials found a form over 0.05 eV lower, in the bulk or at the boundary, in none of 40 random cases, and on the faces in 1 of 40.", "lab_check": "This sort missed its lab check, of segregation energies in metals. Differences between guests' enthalpies in one metal were off by 0.43 eV, or 139% of their measured size. The median of three of our higher-energy boundaries stood for a polycrystal. Ours is the lowest site's energy at 0 K, while a measurement is made hot, and averages over many sites.", "clean_boundary": {"method": "r²SCAN", "crystal": "fcc", "sigma": 11, "disorientation_deg": 50.48, "energy_J_m2": 0.515, "excess_volume_A": 0.12, "work_of_separation_J_m2": 4.86, "roomiest_hole_radius_A": 2.05, "roomiest_hole_radius_in_the_bulk_A": 1.9, "repeat_in_coincidence_cells": 1, "found_by": "A search of 3,020 trials on interatomic potentials, ranked by the learned PET-MAD, varied the grains' slide, the boundary's number of atoms and its repeat, at the crystal's composition. r²SCAN relaxed the lowest candidates, and this is the lowest of those that ended soundly, or the simplest that ties with it."}, "in_the_perfect_crystal": [{"form": "in place of Rh", "r²SCAN": {"site_without_the_guest": {"neighbours": "12 Rh at a mean 2.69 Å", "Voronoi_volume_A3": 13.7}, "guest_off_that_site_A": 0.56, "guest_to_neighbours_A": {"Rh": [2.29, 2.31, 2.31, 2.75, 2.75, 2.76, 2.76, 2.77, 2.77]}, "guest_Voronoi_volume_A3": 13.7, "largest_move_of_the_host_A": 0.06, "guest_Bader_charge_e": -0.68}}, {"form": "interstitial", "r²SCAN": {"nearest_site_of_the_clean_cell_A": 1.64, "guest_to_neighbours_A": {"Rh": [1.99, 1.99, 1.99, 1.99]}, "guest_Voronoi_volume_A3": 11.0, "largest_move_of_the_host_A": 0.34, "guest_Bader_charge_e": -0.65, "above_the_lowest_eV": 1.42}}], "at_the_boundary": [{"form": "in place of Rh, 0.8 Å from the plane", "such_places_per_nm2": 16.7, "r²SCAN": {"site_without_the_guest": {"neighbours": "11 Rh at a mean 2.67 Å", "Voronoi_volume_A3": 14.1}, "guest_off_that_site_A": 0.67, "guest_to_neighbours_A": {"Rh": [2.1, 2.2, 2.61, 2.62]}, "guest_Voronoi_volume_A3": 14.4, "largest_move_of_the_host_A": 0.1, "guest_Bader_charge_e": -0.68, "segregation_energy_eV": -0.81}}, {"form": "in place of Rh, on the plane (the roomiest site)", "such_places_per_nm2": 8.35, "r²SCAN": {"site_without_the_guest": {"neighbours": "12 Rh at a mean 2.73 Å", "Voronoi_volume_A3": 14.5}, "guest_off_that_site_A": 0.72, "guest_to_neighbours_A": {"Rh": [2.16, 2.16]}, "guest_Voronoi_volume_A3": 14.8, "largest_move_of_the_host_A": 0.05, "guest_Bader_charge_e": -0.67, "segregation_energy_eV": -0.52}}, {"form": "in place of Rh, 3.5 Å from the plane (the tightest site)", "such_places_per_nm2": 16.7, "r²SCAN": {"site_without_the_guest": {"neighbours": "12 Rh at a mean 2.68 Å", "Voronoi_volume_A3": 13.6}, "guest_off_that_site_A": 0.54, "guest_to_neighbours_A": {"Rh": [2.28, 2.32, 2.32, 2.75, 2.75, 2.76, 2.76, 2.79, 2.79]}, "guest_Voronoi_volume_A3": 13.6, "largest_move_of_the_host_A": 0.07, "guest_Bader_charge_e": -0.69, "segregation_energy_eV": -0.15}}, {"form": "in place of Rh, 1.6 Å from the plane", "such_places_per_nm2": 16.7, "r²SCAN": {"site_without_the_guest": {"neighbours": "12 Rh at a mean 2.69 Å", "Voronoi_volume_A3": 13.8}, "guest_off_that_site_A": 0.72, "guest_to_neighbours_A": {"Rh": [2.23, 2.23, 2.29, 2.68, 2.68]}, "guest_Voronoi_volume_A3": 13.8, "largest_move_of_the_host_A": 0.11, "guest_Bader_charge_e": -0.68, "segregation_energy_eV": -0.14}}, {"form": "interstitial, on the plane", "such_places_per_nm2": 8.35, "r²SCAN": {"nearest_site_of_the_clean_cell_A": 1.62, "guest_to_neighbours_A": {"Rh": [2.08, 2.11, 2.11, 2.11, 2.11]}, "guest_Voronoi_volume_A3": 11.0, "largest_move_of_the_host_A": 0.46, "guest_Bader_charge_e": -0.68, "segregation_energy_eV": 0.4}}, {"form": "interstitial, on the plane", "such_places_per_nm2": 16.7, "r²SCAN": {"nearest_site_of_the_clean_cell_A": 1.69, "guest_to_neighbours_A": {"Rh": [2.04, 2.07, 2.07, 2.4, 2.48, 2.48]}, "guest_Voronoi_volume_A3": 10.5, "largest_move_of_the_host_A": 0.36, "guest_Bader_charge_e": -0.69, "segregation_energy_eV": 0.62}}], "lowest_form": {"segregation_energy_eV": {"r²SCAN": -0.81, "PBEsol": -0.8, "RPBE": -0.74}, "agreement": "The methods agree on the sign. In r²SCAN, PBEsol and RPBE the boundary binds the guest. They span 0.07 eV, or 9% of the largest."}, "cohesion": {"method": "The cell is parted at the weakest cut that was found for the clean boundary (others may be as weak) by 13 Å of vacuum, with a dipole correction, and relaxed. The change in the work of separation is the guest's energy on the faces less that in its lowest form at the boundary (Rice and Wang's measure), so a positive one strengthens it and a negative one embrittles it. This is ideal brittle parting, with no plasticity, and it matters only as far as the guest gathers there. r²SCAN relaxed 5 of the potential's forms on the faces.", "lab_check": "This sort passed its lab check, of the sign of a guest's effect on cohesion in metals. Most of those measurements are loose, and the size of the change is unchecked.", "with_the_guest_in_its_lowest_form_on_or_just_under_either_face": {"form": "added, 1.6 Å beyond the outermost plane of a face", "r²SCAN": {"guest_to_neighbours_A": {"Rh": [2.08, 2.08]}, "largest_move_of_the_host_A": 0.08, "guest_Bader_charge_e": -0.64, "change_in_work_function_eV": 0.42, "segregation_energy_eV": -4.25}, "change_in_work_of_separation_eV_per_guest": {"r²SCAN": -3.44, "PBEsol": -3.73, "RPBE": -3.44}, "at_this_coverage": {"r²SCAN": {"J_m2": -0.66, "percent_of_the_clean_work": -13.5}}, "agreement": "The methods agree on the sign. In r²SCAN, PBEsol and RPBE it lowers the work of separation of the boundary. They span 0.29 eV, or 8% of the largest."}, "with_the_guest_left_where_that_cut_finds_it": {"form": "0.6 Å beyond the outermost plane of a face, with one Rh site left empty 1.7 Å away", "r²SCAN": {"site_without_the_guest": {"neighbours": "7 Rh at a mean 2.63 Å"}, "guest_off_that_site_A": 1.73, "guest_to_neighbours_A": {"Rh": [2.12, 2.12]}, "largest_move_of_the_host_A": 0.09, "guest_Bader_charge_e": -0.66, "change_in_work_function_eV": 0.02, "segregation_energy_eV": -3.33}, "change_in_work_of_separation_eV_per_guest": {"r²SCAN": -2.52, "PBEsol": -2.68, "RPBE": -2.52}, "at_this_coverage": {"r²SCAN": {"J_m2": -0.48, "percent_of_the_clean_work": -9.9}}, "agreement": "The methods agree on the sign. In r²SCAN, PBEsol and RPBE it lowers the work of this parting, which isn't the easiest. They span 0.16 eV, or 6% of the largest."}}, "structure": {"about": "The lowest form at the boundary, relaxed in r²SCAN, in Å, from the guest outwards. The boundary is normal to z.", "cell": [[9.406, 4.457, 0.0], [0.0, 8.913, 0.0], [0.0, 0.0, 27.75]], "atoms": "F 0.00 0.00 0.00; Rh 0.01 -0.56 2.02; Rh 0.01 2.05 0.79; Rh -1.36 1.58 -1.57; Rh 1.38 1.58 -1.57; Rh -2.69 -0.46 -0.48; Rh 2.70 -0.46 -0.48; Rh -1.35 -2.53 0.80; Rh 1.36 -2.53 0.80; Rh -1.32 -0.87 -2.70; Rh 1.34 -0.87 -2.70; Rh 0.01 -2.86 -1.51; Rh -2.68 -0.49 2.04; Rh -2.68 1.95 0.77; Rh 2.69 -0.49 2.04; Rh 2.69 1.95 0.77; Rh -1.34 1.53 3.10; Rh 1.35 1.53 3.10; Rh 0.01 1.16 -3.83; Rh -2.66 -2.87 -1.53; Rh 2.67 -2.87 -1.53; Rh 1.37 4.02 -0.48; Rh 0.01 -2.94 3.11; Rh 0.01 3.59 -2.71; Rh -1.33 -0.90 4.28; Rh 1.34 -0.89 4.28; Rh -4.03 1.57 -1.54; Rh 4.05 1.56 -1.54; Rh 1.36 3.97 2.06; Rh -4.03 -2.51 0.79; Rh 4.04 -2.51 0.79; Rh -2.68 1.16 -3.85; Rh 2.70 1.16 -3.85; Rh -4.02 -0.87 -2.72; Rh 4.03 -0.87 -2.72; Rh -2.68 -2.92 3.12; Rh 2.70 -2.92 3.12; Rh -1.35 -4.90 -0.48; Rh 0.01 -1.27 -4.99; Rh -1.33 -3.29 -3.85; Rh 1.34 -3.29 -3.85; Rh 2.69 3.59 -2.72; Rh -4.02 1.54 3.11; Rh 4.04 1.54 3.11; Rh -1.35 -4.95 2.06; Rh 0.01 1.13 5.43; Rh 0.01 3.55 4.29; Rh 4.05 4.01 -0.48; Rh -2.68 -1.27 -5.00; Rh 2.69 -1.27 -5.00; Rh -4.02 -0.89 4.30; Rh 4.04 -0.89 4.30; Rh 4.04 3.98 2.06; Rh -1.33 3.18 -5.00; Rh 1.35 3.18 -5.00; Rh -2.68 1.13 5.43; Rh 2.69 1.13 5.43; Rh 2.70 3.56 4.30; Rh -1.33 0.75 -6.14; Rh 1.35 0.75 -6.14; Rh -4.04 -4.91 -0.48; Rh -4.01 -3.30 -3.85; Rh -1.34 -3.32 5.43; Rh 1.35 -3.32 5.43; Rh -2.68 -5.33 -2.72; Rh -4.03 -4.93 2.06; Rh 0.01 -1.29 6.57; Rh 0.01 -3.70 -6.14; Rh 4.04 3.19 -5.00; Rh -2.68 -1.29 6.57; Rh 2.69 -1.29 6.57; Rh -2.68 -5.35 4.30; Rh -4.03 0.75 -6.14; Rh 4.04 0.75 -6.14; Rh -1.34 3.16 6.58; Rh 1.35 3.16 6.58; Rh -4.02 -3.32 5.43; Rh -1.34 -1.68 -7.29; Rh 1.35 -1.68 -7.29; Rh -2.67 -3.71 -6.15; Rh 0.01 2.77 -7.29; Rh -1.34 0.73 7.72; Rh 1.35 0.73 7.72; Rh 4.03 5.61 -3.85; Rh -2.68 2.77 -7.29; Rh 2.70 2.77 -7.29; Rh 4.04 3.16 6.58; Rh 0.01 0.34 -8.44; Rh -4.02 -1.68 -7.28; Rh 4.03 -1.68 -7.28; Rh 2.69 5.21 -6.15; Rh 0.01 -3.73 7.73; Rh -4.02 -5.73 -5.00; Rh -4.02 0.73 7.72; Rh 4.04 0.73 7.72; Rh 4.04 5.59 5.43; Rh -2.68 0.34 -8.44; Rh 2.70 0.34 -8.44; Rh -2.68 -3.72 7.72; Rh -1.34 -1.70 8.87; Rh 1.35 -1.70 8.87; Rh 0.01 2.76 8.87; Rh -1.34 -4.12 -8.44; Rh -4.02 -5.75 6.58; Rh -2.68 2.76 8.87; Rh 2.69 2.76 8.87; Rh 2.69 5.19 7.72; Rh 1.35 4.80 -8.44; Rh 0.01 -2.09 -9.58; Rh -4.03 -1.70 8.87; Rh 4.04 -1.70 8.87; Rh -1.34 2.37 -9.58; Rh 1.35 2.37 -9.58; Rh 0.01 0.33 10.02; Rh -2.68 -2.09 -9.57; Rh 2.70 -2.09 -9.58; Rh -4.02 -4.12 -8.44; Rh -2.68 0.33 10.02; Rh 2.69 0.33 10.02; Rh 4.04 4.80 -8.44; Rh -4.02 2.37 -9.57; Rh 4.04 2.37 -9.57; Rh -1.34 -0.07 -10.76; Rh 1.35 -0.07 -10.76; Rh -1.34 -4.13 10.02; Rh 1.35 4.78 10.02; Rh 0.01 -2.10 11.16; Rh -4.02 -0.07 -10.75; Rh -1.34 2.36 11.16; Rh 1.35 2.36 11.16; Rh 4.04 -0.07 -10.75; Rh -4.02 -4.13 10.02; Rh 0.01 4.39 -10.76; Rh -2.68 -2.09 11.16; Rh 2.69 -2.09 11.16; Rh 4.04 4.78 10.02; Rh 2.70 4.39 -10.76; Rh -2.68 -4.52 -10.76; Rh 0.01 1.95 -11.82; Rh -4.02 2.36 11.16; Rh 4.04 2.36 11.16; Rh -1.33 -2.51 -11.82; Rh 1.35 -2.51 -11.82; Rh -2.68 1.95 -11.82; Rh 2.70 1.95 -11.82; Rh -1.34 -0.07 12.34; Rh 1.35 -0.07 12.34; Rh -4.02 -2.51 -11.82; Rh 4.04 -2.51 -11.82; Rh -4.02 -0.07 12.34; Rh 4.04 -0.07 12.34; Rh 0.01 -0.48 -13.08; Rh 0.01 4.38 12.34; Rh -2.68 -0.48 -13.08; Rh 2.70 -0.48 -13.08; Rh 2.69 4.38 12.34; Rh -2.68 -4.53 12.34; Rh 0.01 1.95 13.40; Rh -1.33 -2.51 13.40; Rh 1.35 -2.51 13.40; Rh 1.35 3.98 -13.08; Rh -2.68 1.95 13.40; Rh 2.70 1.95 13.40; Rh -1.33 -4.94 -13.08; Rh -4.02 -2.51 13.40; Rh 4.04 -2.51 13.40; Rh 4.04 3.98 -13.08; Rh -4.02 -4.94 -13.08"}, "run_times": ["relaxations with the learned potential PET-MAD, which propose the guest's sites, 3 runs (108 to 168 atoms): 100 to 364 s each on 16 vCPUs (AMD EPYC).", "r²SCAN relaxation, 3 runs (108 to 109 atoms): 225 to 236 s each on 8 vCPUs (AMD EPYC, Intel Xeon).", "r²SCAN single point, with a search for lower electronic states, in the DFT code, 6 runs (108 to 169 atoms): 41 to 454 s each on one H100.", "r²SCAN single point, with a search for lower electronic states, in the DFT code, 7 runs (108 to 169 atoms): 43 to 357 s each on one H200.", "PBEsol stresses of the perfect crystal, for its lattice, in the DFT code (1 atoms): 6 s on 16 vCPUs (AMD EPYC).", "PBEsol single point, with a search for lower electronic states, in the DFT code, 5 runs (108 to 169 atoms): 21 to 60 s each on one H200.", "RPBE stresses of the perfect crystal, for its lattice, in the DFT code (1 atoms): 5 s on 16 vCPUs (AMD EPYC).", "RPBE single point, with a search for lower electronic states, in the DFT code, 4 runs (108 to 168 atoms): 32 to 70 s each on one H100.", "RPBE single point, with a search for lower electronic states, in the DFT code, 3 runs (108 to 169 atoms): 23 to 64 s each on one H200.", "r²SCAN relaxation, 11 runs (168 to 169 atoms): 13 to 32 s each on one H200.", "r²SCAN relaxation, 5 runs (168 to 169 atoms): 14 to 47 s each on one H100.", "PBEsol single point, with a search for lower electronic states, in the DFT code, 2 runs (168 atoms): 45 to 59 s each on one H100."]}